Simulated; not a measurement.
{"material": "Pm-3m TmTl(110) on I4/mmm Bi₂O₂Se(101)", "family": "metals on semiconductors and insulators", "design": {"substrate": "Bi2O2Se", "film": "TmTl", "fit": 1}, "method": "One abrupt interface between two stoichiometric slabs in vacuum, at 0 K, with the film strained to the substrate. Indices are on the axes of each space group's standard setting. Each crystal was relaxed beforehand in r²SCAN+rVV10 in VASP. The learned potential PET-MAD ranked its faces and endings, and with D3 chose the arrangement, and but for magnetic metals and some other magnets set the film's thinning and inner displacements and each slab's far face, which DFT holds as they are. r²SCAN+rVV10 in our DFT code (PAW, 480 eV, dipole correction) relaxed up to 6 Å on each side of the interface, and the same atoms of each slab alone, for up to three pairs of endings. The values are those of the pair with the highest work of separation less the cost of its two cuts, which is the potential's less what the bare slabs gain in DFT. Band edges are those of the unstrained bulk crystals in HSE06, plus any spin–orbit shift, lined up by the atoms' potentials in each slab's middle, and followed to the interface along any field there. The spin–orbit shifts of Bi₂O₂Se are HSE06's own, on that build. They're how far the whole zone's edges move, against the mean potential, when the coupling is turned on.", "check_against_measurements": {"summary": "The barriers were compared with published measurements on 249 pairs, whatever face was measured and with a pair's two barriers related by its measured gap, and were 0.45 eV off for electrons and 0.53 for holes (root mean square), with the largest misses on wide gaps. Their differences between two substrates under one metal beat predicting none, though for electrons only narrowly without the gaps of over 5 eV, but those between two metals on one substrate didn't: they were 0.44 eV off against 0.38, though 70% of those measured at 0.2 eV or more had the right sign. The works were compared with those of 62 pairs, mostly from liquid drops on ceramics or glass and then raised by 28% (the median by which the solid metals' calculated surface energies exceed their liquids' measured surface tensions), and were 0.76 J/m² too high on average, most of all on nitrides, SiC and diamond, and their differences were worse than predicting none (1.04 against 0.54 J/m²). The dipole is unchecked. Where two metals' barriers were calculated to differ by 0.65 eV or more, the measured difference was typically a third of that, so a ranking of metals is the calculation's, and may not hold in real contacts. The 25 electron barriers that were calculated at 0.6 eV or less, with 1.5 eV or more for holes, were 0.5 eV too low on average. About a fifth of the library was added after this comparison: most of its magnets, ordered alloys and semimetals, every crystal of over 24 atoms, and those with Pr, Nd or a noble gas. Eleven electron barriers with those metals, seven of them Cr's, were then 0.77 eV off, or 0.43 without Cr on BN, which was 2.2 eV too low. Three more were stopped unfinished.", "properties": {"electron barrier": {"bar": "missed, with an error in a change of substrate of 0.63 eV, against a bar of 0.40 and 1.31 for predicting no change", "least_change_taken_as_resolved": "0.65 eV"}, "hole barrier": {"bar": "missed, with an error in a change of substrate of 0.80 eV, against a bar of 0.40 and 1.71 for predicting no change", "least_change_taken_as_resolved": "0.8 eV"}}, "failed": {"a barrier's change between two metals on one substrate": "an error of 0.44 eV, against a bar of 0.40 and 0.38 for predicting no change", "work of separation": "an error in a change of 1.04 J/m², against a bar of 0.45 and 0.54 for predicting no change"}}, "known_limit": "Against measurements of liquid metals on crystals with a gap, this method's works of separation did worse than predicting no change. They are those of ideal, clean faces, and can be many times the measured ones, above all on diamond, SiC and nitrides. Where our DFT code holds a lanthanide's 4f shell in the core, it uses pslibrary's PAW files with an added f projector. That projector was set by agreement with VASP, so a repeat in VASP isn't wholly independent. Our DFT code often warns that a k-mesh, which is shifted off Γ, lacks the crystal's symmetry. For 107 bulk crystals with that warning, the HSE06 gaps were within 0.1 eV of VASP's. Its effect on the slabs is untested.", "warnings": ["The 4f electrons of Tm are held in the core, as for a trivalent atom, by pslibrary's PAW files with an added f projector that was set by agreement with VASP.", "Nothing tests how far the two crystals would react in time, or whether this interface could be grown. Other faces, endings or oxygen contents can give very different values."], "caution": "Some of these results are doubtful; see the notes after them.", "substrate": {"formula": "Bi2O2Se", "space_group": "I4/mmm", "lattice_lengths_A": [3.884, 3.884, 12.224], "face": "(101)", "cells_in_the_ending": 1, "outer_planes_before_relaxing": "Bi, O at 0.4 Å, Se at 1.3 Å, O at 2.2 Å", "on_the_relaxed_bare_face": "each element's outermost atom lies at a depth of 0.0 Å for Bi, 0.2 Å for O and 1.1 Å for Se", "hse06_gap_eV": 0.86, "r2scan_rvv10_gap_without_spin_orbit_coupling_eV": 0.85, "spin_orbit_coupling_included": true, "bare_ionisation_energy_eV": 4.82, "bare_electron_affinity_eV": 3.96}, "film": {"formula": "TmTl", "space_group": "Pm-3m", "lattice_lengths_A": [3.707, 3.707, 3.707], "face": "(110)", "cells_in_the_ending": 1, "outer_planes_before_relaxing": "TmTl, TmTl at 2.6 Å", "on_the_relaxed_bare_face": "each element's outermost atom lies at a depth of 0.0 Å for Tl and 0.2 Å for Tm", "note": "The lattice lengths are the unstrained crystal's, and the bare levels the strained film's.", "bare_work_function_eV": 3.92}, "fit": "5 cells of TmTl(110) on 4 of Bi₂O₂Se(101), with [1-1-1] along [1-1-1], in 99.6 Å² and 170 atoms; the film is strained by +4.4% and −1.8% in the plane and −1.1% along its normal", "values": {"electron_barrier_eV": null, "hole_barrier_eV": null, "work_of_separation_J_per_m2": 1.9, "shortest_distance_across_A": 2.0, "interface_dipole_eV": null}, "standard_errors": {"electron_barrier_eV": null, "hole_barrier_eV": null, "interface_dipole_eV": null}, "definitions": {"electron_barrier_eV": "The substrate's conduction edge less the Fermi level.", "hole_barrier_eV": "The Fermi level less the substrate's valence edge.", "work_of_separation_J_per_m2": "The energy to part the interface into two relaxed slabs, with the film still strained.", "shortest_distance_across_A": "The shortest distance between an atom of the substrate and one of the film.", "interface_dipole_eV": "How far joining raises the film's levels against the substrate's, from where a common vacuum level puts them.", "standard_errors": "Rough allowances for tied endings, a field in a slab, charge in r²SCAN's bands or a semimetal's gap on the k-mesh. They aren't statistical, and leave out the method's own error."}, "search": ["the learned potential PET-MAD, with D3's dispersion, relaxed 32 placings, and has a work of separation of 1.60 J/m² for this one", "Bi₂O₂Se ends, before relaxing and in one cell of its face, in Bi, O at 0.4 Å, Se at 1.3 Å, O at 2.2 Å", "TmTl ends, before relaxing and in one cell of its face, in TmTl, TmTl at 2.6 Å", "the potential has no spin, and was given Y in place of Tm"], "other_endings": [], "bonding": "shortest distance across 2.00 Å (Tm–O, the film's atom first); contacts within 1.17 times their covalent radii and 0.7 Å of both atoms' shortest: Tm–O 4.0 per nm² at 2.00–2.07 Å, Tl–O 1.0 per nm² at 2.45 Å, Tm–Se 4.0 per nm² at 2.67–2.89 Å, Tl–Bi 3.0 per nm² at 3.14–3.27 Å, Tm–Bi 1.0 per nm² at 3.38 Å", "structure": {"cell_A": [[1.942, 6.413, 0.0], [-13.596, 6.413, 0.0], [0.0, 0.0, 48.0]], "symbols": "Bi O Se O Bi Bi O Se O Bi Bi O Se O Bi Bi O Se O Bi Bi O Se O Bi Bi O Se O Bi Bi O Se O Bi Bi O Se O Bi Bi O Se O Bi Bi O Se O Bi Bi O Se O Bi Bi O Se O Bi Bi O Se O Bi Bi O Se O Bi Bi O Se O Bi Bi O Se O Bi Bi O Se O Bi Bi O Se O Bi Bi O Se O Bi Bi O Se O Bi Bi O Se O Bi Bi O Se O Bi Bi O Se O Bi Bi O Se O Bi Tm Tl Tm Tl Tm Tl Tm Tl Tm Tl Tm Tl Tm Tl Tm Tl Tm Tl Tm Tl Tm Tl Tm Tl Tm Tl Tm Tl Tm Tl Tm Tl Tm Tl Tm Tl Tm Tl Tm Tl Tm Tl Tm Tl Tm Tl Tm Tl Tm Tl", "substrate_atoms": 120, "positions_from_the_learned_potential_A": [[-9.73, 7.77, 6.87], [-7.77, 9.01, 7.05], [-11.65, 5.84, 7.97], [-9.71, 8.64, 8.85], [-7.77, 9.84, 9.06], [-9.71, 6.87, 10.45], [-7.77, 8.17, 10.73], [-9.71, 11.12, 11.65], [-9.71, 7.62, 12.58], [-7.77, 8.82, 12.96], [-9.71, 5.83, 14.05], [-7.77, 7.03, 14.43], [-9.71, 9.94, 15.35], [-9.71, 6.44, 16.28], [-7.77, 7.64, 16.66], [-9.71, 4.65, 17.75], [-11.65, 5.85, 18.13], [-9.71, 8.77, 19.06], [-9.71, 5.27, 19.98], [-7.77, 6.47, 20.36], [-7.77, 9.89, 21.45], [-9.71, 11.09, 21.83], [-9.71, 7.56, 22.82], [-7.76, 10.6, 23.7], [-9.74, 11.83, 23.95], [-7.74, 8.99, 25.27], [-9.68, 9.99, 25.36], [-9.64, 7.42, 27.86], [-7.74, 10.15, 27.28], [-9.85, 11.5, 27.45], [-5.84, 7.77, 6.87], [-3.89, 9.01, 7.05], [-7.76, 5.84, 7.97], [-5.83, 8.64, 8.85], [-5.83, 3.43, 9.06], [-5.83, 6.87, 10.45], [-3.88, 8.17, 10.73], [-7.77, 4.71, 11.65], [-5.83, 7.62, 12.58], [-3.88, 8.82, 12.96], [-5.83, 5.83, 14.05], [-3.88, 7.03, 14.43], [-5.83, 9.94, 15.35], [-5.83, 6.44, 16.28], [-3.88, 7.64, 16.66], [-5.83, 4.65, 17.75], [-7.77, 5.85, 18.13], [-5.83, 8.77, 19.06], [-5.83, 5.27, 19.98], [-3.88, 6.47, 20.36], [-5.83, 3.48, 21.45], [-7.77, 4.68, 21.83], [-5.82, 7.61, 22.85], [-5.79, 4.2, 23.71], [-7.74, 5.42, 23.92], [-3.87, 9.01, 25.34], [-5.82, 10.06, 25.41], [-5.75, 7.55, 27.94], [-5.83, 3.66, 27.38], [-7.88, 5.11, 27.43], [-0.02, 1.36, 6.87], [-11.66, 9.01, 7.05], [0.01, 5.84, 7.97], [-0.0, 2.23, 8.85], [-11.66, 9.84, 9.06], [-0.0, 0.46, 10.45], [-11.65, 8.17, 10.73], [-0.0, 4.71, 11.65], [-0.0, 1.2, 12.58], [-11.65, 8.82, 12.96], [-11.65, 12.24, 14.05], [-11.65, 7.03, 14.43], [-0.0, 3.53, 15.35], [-0.0, 0.03, 16.28], [-11.65, 7.64, 16.66], [-11.65, 11.06, 17.75], [0.0, 5.85, 18.13], [-0.0, 2.35, 19.06], [-11.65, 11.68, 19.98], [-11.65, 6.47, 20.36], [-11.65, 9.89, 21.45], [0.0, 4.68, 21.83], [-0.01, 1.18, 22.86], [-11.69, 10.61, 23.75], [-0.08, 5.46, 23.93], [-11.66, 9.08, 25.4], [-0.07, 3.78, 25.58], [-13.3, 7.36, 28.37], [-11.63, 10.27, 27.21], [-0.05, 4.85, 27.63], [-1.96, 7.77, 6.87], [-1.94, 2.59, 7.05], [-3.88, 5.84, 7.97], [-3.89, 2.23, 8.85], [-1.94, 3.43, 9.06], [-1.94, 6.87, 10.45], [-1.94, 1.75, 10.73], [-3.88, 4.71, 11.65], [-1.94, 7.62, 12.58], [-1.94, 2.41, 12.96], [-1.94, 5.83, 14.05], [0.0, 7.03, 14.43], [-3.88, 3.53, 15.35], [-1.94, 6.44, 16.28], [-1.94, 1.23, 16.66], [-1.94, 4.65, 17.75], [-3.88, 5.85, 18.13], [-3.88, 2.35, 19.06], [-1.94, 5.27, 19.98], [0.0, 6.47, 20.36], [-1.94, 3.48, 21.45], [-3.88, 4.68, 21.83], [-1.95, 7.61, 22.74], [-1.94, 4.17, 23.67], [-3.83, 5.44, 23.93], [-1.97, 2.6, 25.46], [-3.84, 3.67, 25.48], [-1.82, 6.76, 26.38], [-1.96, 3.56, 27.6], [-4.12, 5.23, 27.38], [1.19, 6.05, 41.0], [-3.28, 1.56, 41.13], [-1.53, 2.2, 38.33], [-0.56, 5.41, 38.34], [1.19, 6.04, 35.68], [-3.27, 1.55, 35.68], [-1.61, 2.13, 33.07], [-0.81, 5.3, 32.93], [1.02, 6.26, 30.56], [-1.86, 7.1, 30.0], [-2.3, 4.76, 41.0], [-4.83, 6.69, 41.13], [-3.08, 7.33, 38.33], [-4.05, 4.12, 38.34], [-2.3, 4.76, 35.68], [-4.83, 6.68, 35.68], [-3.2, 7.29, 32.91], [-4.13, 3.93, 32.89], [-2.48, 3.63, 29.69], [-4.84, 5.87, 30.5], [-5.8, 3.48, 41.0], [-8.33, 5.4, 41.13], [-6.58, 6.05, 38.33], [-5.61, 9.26, 38.34], [-5.8, 3.48, 35.68], [-8.32, 5.4, 35.68], [-6.57, 6.07, 33.06], [-5.66, 9.2, 32.66], [-6.05, 2.94, 29.4], [-8.19, 5.17, 30.55], [-7.35, 8.61, 41.0], [-9.88, 10.53, 41.13], [-10.07, 4.76, 38.33], [-9.1, 7.97, 38.34], [-7.35, 8.61, 35.68], [-9.88, 10.53, 35.68], [-10.03, 4.87, 33.03], [-8.96, 8.13, 32.85], [-7.74, 9.05, 29.14], [-10.08, 10.54, 30.51], [-10.85, 7.33, 41.0], [0.22, 2.84, 41.13], [-11.63, 9.89, 38.33], [-12.6, 6.69, 38.34], [-10.85, 7.33, 35.68], [0.22, 2.84, 35.68], [-11.6, 9.96, 33.16], [-12.59, 6.8, 33.09], [-10.96, 7.29, 30.27], [0.31, 3.16, 30.63]], "relaxed_positions_A": [[-9.73, 7.77, 6.87], [-7.77, 9.01, 7.05], [-11.65, 5.84, 7.97], [-9.71, 8.64, 8.85], [-7.77, 9.84, 9.06], [-9.71, 6.87, 10.45], [-7.77, 8.17, 10.73], [-9.71, 11.12, 11.65], [-9.71, 7.62, 12.58], [-7.77, 8.82, 12.96], [-9.71, 5.83, 14.05], [-7.77, 7.03, 14.43], [-9.71, 9.94, 15.35], [-9.71, 6.44, 16.28], [-7.77, 7.64, 16.66], [-9.71, 4.65, 17.75], [-11.65, 5.85, 18.13], [-9.71, 8.77, 19.06], [-9.71, 5.27, 19.98], [-7.77, 6.47, 20.36], [-7.77, 9.89, 21.45], [-9.71, 11.09, 21.83], [-9.67, 7.52, 22.8], [-7.7, 10.58, 23.75], [-9.74, 11.79, 23.95], [-7.72, 8.99, 25.34], [-9.68, 9.94, 25.32], [-9.72, 7.51, 27.96], [-7.82, 10.06, 27.28], [-9.82, 11.46, 27.48], [-5.84, 7.77, 6.87], [-3.89, 9.01, 7.05], [-7.76, 5.84, 7.97], [-5.83, 8.64, 8.85], [-5.83, 3.43, 9.06], [-5.83, 6.87, 10.45], [-3.88, 8.17, 10.73], [-7.77, 4.71, 11.65], [-5.83, 7.62, 12.58], [-3.88, 8.82, 12.96], [-5.83, 5.83, 14.05], [-3.88, 7.03, 14.43], [-5.83, 9.94, 15.35], [-5.83, 6.44, 16.28], [-3.88, 7.64, 16.66], [-5.83, 4.65, 17.75], [-7.77, 5.85, 18.13], [-5.83, 8.77, 19.06], [-5.83, 5.27, 19.98], [-3.88, 6.47, 20.36], [-5.83, 3.48, 21.45], [-7.77, 4.68, 21.83], [-5.8, 7.64, 22.85], [-5.82, 4.12, 23.64], [-7.74, 5.38, 23.97], [-3.85, 8.78, 25.03], [-5.71, 10.03, 25.53], [-5.5, 7.97, 28.03], [-4.4, 2.59, 29.13], [-7.66, 5.02, 27.44], [-0.02, 1.36, 6.87], [-11.66, 9.01, 7.05], [0.01, 5.84, 7.97], [-0.0, 2.23, 8.85], [-11.66, 9.84, 9.06], [-0.0, 0.46, 10.45], [-11.65, 8.17, 10.73], [0.0, 4.71, 11.65], [0.0, 1.2, 12.58], [-11.65, 8.82, 12.96], [-11.65, 12.24, 14.05], [-11.65, 7.03, 14.43], [0.0, 3.53, 15.35], [0.0, 0.03, 16.28], [-11.65, 7.64, 16.66], [-11.65, 11.06, 17.75], [0.0, 5.85, 18.13], [0.0, 2.35, 19.06], [-11.65, 11.68, 19.98], [-11.65, 6.47, 20.36], [-11.65, 9.89, 21.45], [0.0, 4.68, 21.83], [0.03, 1.16, 22.79], [-11.66, 10.57, 23.73], [-0.11, 5.39, 24.0], [-11.67, 9.05, 25.39], [-0.05, 3.71, 25.52], [-13.38, 7.31, 28.35], [-11.63, 10.29, 27.14], [-0.03, 4.85, 27.65], [-1.96, 7.77, 6.87], [-1.94, 2.59, 7.05], [-3.88, 5.84, 7.97], [-3.89, 2.23, 8.85], [-1.94, 3.43, 9.06], [-1.94, 6.87, 10.45], [-1.94, 1.75, 10.73], [-3.88, 4.71, 11.65], [-1.94, 7.62, 12.58], [-1.94, 2.41, 12.96], [-1.94, 5.83, 14.05], [0.0, 7.03, 14.43], [-3.88, 3.53, 15.35], [-1.94, 6.44, 16.28], [-1.94, 1.23, 16.66], [-1.94, 4.65, 17.75], [-3.88, 5.85, 18.13], [-3.88, 2.35, 19.06], [-1.94, 5.27, 19.98], [0.0, 6.47, 20.36], [-1.94, 3.48, 21.45], [-3.88, 4.68, 21.83], [-2.01, 7.65, 22.77], [-1.97, 4.16, 23.67], [-3.83, 5.33, 24.02], [-2.04, 2.56, 25.58], [-3.97, 3.59, 25.55], [-1.88, 6.63, 26.28], [-1.83, 3.45, 27.58], [-4.62, 5.32, 27.44], [1.02, 6.06, 40.89], [-3.45, 1.57, 41.02], [-1.7, 2.21, 38.22], [-0.72, 5.42, 38.23], [1.03, 6.06, 35.57], [-3.44, 1.57, 35.57], [-1.81, 2.17, 32.92], [-0.81, 5.31, 33.01], [1.0, 6.25, 30.55], [-1.89, 6.84, 30.13], [-2.47, 4.78, 40.89], [-5.0, 6.7, 41.02], [-3.25, 7.34, 38.22], [-4.22, 4.14, 38.23], [-2.47, 4.78, 35.57], [-5.0, 6.7, 35.57], [-3.31, 7.23, 32.97], [-4.31, 3.92, 32.83], [-2.74, 3.65, 29.43], [-4.92, 6.19, 30.57], [-5.97, 3.5, 40.89], [-8.5, 5.42, 41.02], [-6.75, 6.06, 38.22], [-5.77, 9.27, 38.23], [-5.97, 3.49, 35.57], [-8.49, 5.42, 35.57], [-6.74, 5.99, 32.98], [-5.81, 9.2, 32.8], [-6.16, 3.18, 29.87], [-8.55, 5.36, 30.57], [-7.52, 8.63, 40.89], [-10.05, 10.55, 41.02], [-10.24, 4.78, 38.22], [-9.27, 7.99, 38.23], [-7.52, 8.62, 35.57], [-10.05, 10.55, 35.57], [-10.23, 4.77, 32.98], [-9.18, 7.96, 32.88], [-7.81, 9.05, 29.06], [-10.05, 10.67, 30.5], [-11.02, 7.35, 40.89], [0.05, 2.85, 41.02], [-11.8, 9.91, 38.22], [-12.77, 6.71, 38.23], [-11.02, 7.34, 35.57], [0.05, 2.85, 35.57], [-11.69, 9.95, 33.03], [-12.74, 6.83, 33.08], [-11.17, 7.49, 30.2], [0.03, 3.21, 30.67]], "largest_force_eV_per_A": 0.12}, "notes_on_the_results": {"warnings": ["The Fermi level has reached r²SCAN's own conduction band, whose carriers hold it back, so the barriers are less sure. The edges are read just behind the relaxed atoms.", "The joined cell has rearranged, moving an atom of O in Bi₂O₂Se by 2.3 Å and an atom of Tm in TmTl by 1.5 Å, and another search could end elsewhere.", "The crystals have begun to react or mix, and the values include that. These atoms have lost at least half of their shortest bonds to their own crystal, and are bonded to the other: 1 O of Bi₂O₂Se (from Bi to Tm), 1 Bi of Bi₂O₂Se (from O to Tm) and 1 Tm of TmTl (from Tl to O).", "The comparison with measurements had no search of the whole zone, and took every spin–orbit shift from r²SCAN, so it doesn't test how the edges of Bi₂O₂Se are found here."], "why_null": "Values of electron_barrier_eV, hole_barrier_eV and interface_dipole_eV that aren't known to be sound are left out."}, "run_times": ["structure search with the learned potential PET-MAD and D3 (170 atoms): 379 s on 16 vCPUs (AMD EPYC).", "r²SCAN+rVV10 potentials and edges of a bulk crystal in our DFT code (5 atoms): 5 s on 16 vCPUs (AMD EPYC).", "HSE06 band edges of a bulk crystal in our DFT code (5 atoms): 6 s on 16 vCPUs (AMD EPYC).", "r²SCAN+rVV10 relaxation of a slab in our DFT code, 3 runs (50 to 170 atoms): 188 to 2,098 s each on 16 vCPUs (AMD EPYC, Intel Xeon).", "r²SCAN+rVV10 single point of a slab in our DFT code (170 atoms): 192 s on 60 vCPUs (Intel Xeon).", "r²SCAN+rVV10 single point of a slab in our DFT code, 2 runs (50 to 120 atoms): 86 to 191 s each on 16 vCPUs (AMD EPYC, Intel Xeon).", "HSE06 band edges of Bi₂O₂Se, at listed points and over the zone, in our DFT code (5 atoms): 14 s on 16 vCPUs (AMD EPYC).", "HSE06 band edges of Bi₂O₂Se over the zone, without and with spin–orbit coupling, each started from r²SCAN, in our DFT code (5 atoms): 34 s on 16 vCPUs (Intel Xeon)."]}